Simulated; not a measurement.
{"series": "Core-level shifts of the host's atoms around a guest on a site of Ti next to an interstitial H in tetragonal SrTiO₃", "what_changes": "the guest and the charge, and with them at times the shape or the kind of site", "about": "These values are gathered from the members' own records, and the series may have further members that aren't given here. A pair of members is compared in the methods that have both. The methods disagree on it if two put it in opposite orders, each by more than any stated margin, and it's otherwise too close to tell if one is within that margin. Signs are counted likewise. A percentage is null where the mean size is within the margin. Agreement between methods doesn't show that they're right.", "quantities": [{"quantity": "the O 1s shift of any O that is bonded to H, or else of the defect's own O, or else of the one whose bonds it changes most, or if our count of bonds finds none, of the one within 5.5 Å that has the largest initial-state shift, against its own site in the perfect crystal (or, if it's on none, the mean of the sites), in eV", "methods_and_checks": ["Each is a ΔSCF shift in VASP, with a whole core hole, on r²SCAN's structure in a cell of 130 sites, and is positive for a higher binding energy. A small v is a vacancy. This method missed its lab check: r²SCAN's shifts of hosts' atoms were a mean 56% off those measured for the same bonds at surfaces, at interfaces and in films, mostly too large at charged defects and too small at neutral ones, and its shifts of guests were 89% off. That of Si–H in silicon had the wrong sign, and no metal's line was checked."], "members": [{"member": "Al_Ti–H_i(0)", "note": "The O is on or near a site of its own, 1.0 Å from the nearest part of the defect, and has 1 H at 0.97 Å, 1 Al at 1.95 Å, 1 Ti at 2.23 Å and 4 Sr at 2.65 to 3.00 Å.", "r²SCAN": 2.23, "HSE06": 2.19, "PBEsol": 2.04}, {"member": "Mg_Ti–H_i(-1)", "note": "The O is on or near a site of its own, 1.0 Å from the nearest part of the defect, and has 1 H at 0.98 Å, 1 Mg at 2.08 Å, 1 Ti at 2.08 Å and 4 Sr at 2.63 to 3.00 Å.", "r²SCAN": 1.88, "HSE06": 1.85, "PBEsol": 1.71}], "agreement": {"margin": 0.1, "all methods": {"on_each_member's_sign": {"agree": 2, "disagree": 0}, "on_each_pair's_order": {"agree": 1, "disagree": 0}}, "HSE06 against r²SCAN": {"on_each_member's_sign": {"agree": 2, "disagree": 0}, "on_each_pair's_order": {"agree": 1, "disagree": 0}, "mean_difference": -0.035, "mean_absolute_difference_as_percent_of_the_mean_size": 1.7, "mean_absolute_difference_in_changes_between_members_as_percent_of_their_mean_size": 2.9}, "PBEsol against r²SCAN": {"on_each_member's_sign": {"agree": 2, "disagree": 0}, "on_each_pair's_order": {"agree": 1, "disagree": 0}, "mean_difference": -0.18, "mean_absolute_difference_as_percent_of_the_mean_size": 8.8, "mean_absolute_difference_in_changes_between_members_as_percent_of_their_mean_size": 5.7}}}, {"quantity": "the Sr 3d shift of the defect's own Sr, or else of the one whose bonds it changes most, or if our count of bonds finds none, of the one within 5.5 Å that has the largest initial-state shift, against its own site in the perfect crystal (or, if it's on none, the mean of the sites), in eV", "methods_and_checks": ["Each is a ΔSCF shift in VASP, with a whole core hole, on r²SCAN's structure in a cell of 130 sites, and is positive for a higher binding energy. A small v is a vacancy. This method missed its lab check: r²SCAN's shifts of hosts' atoms were a mean 56% off those measured for the same bonds at surfaces, at interfaces and in films, mostly too large at charged defects and too small at neutral ones, and its shifts of guests were 89% off. That of Si–H in silicon had the wrong sign, and no metal's line was checked."], "members": [{"member": "Al_Ti–H_i(0)", "note": "The Sr is on or near a site of its own, 2.4 Å from the nearest part of the defect, and has 1 H at 2.40 Å and 12 O at 2.57 to 3.00 Å.", "r²SCAN": -0.06, "HSE06": -0.06, "PBEsol": -0.06}, {"member": "Mg_Ti–H_i(-1)", "note": "The Sr is on or near a site of its own, 2.4 Å from the nearest part of the defect, and has 1 H at 2.43 Å and 12 O at 2.57 to 3.00 Å.", "r²SCAN": -0.03, "HSE06": -0.03, "PBEsol": -0.03}], "agreement": {"margin": 0.1, "all methods": {"on_each_member's_sign": {"agree": 0, "disagree": 0, "too_close_to_tell": 2}, "on_each_pair's_order": {"agree": 0, "disagree": 0, "too_close_to_tell": 1}}, "HSE06 against r²SCAN": {"on_each_member's_sign": {"agree": 0, "disagree": 0, "too_close_to_tell": 2}, "on_each_pair's_order": {"agree": 0, "disagree": 0, "too_close_to_tell": 1}, "mean_difference": 0.0, "mean_absolute_difference_as_percent_of_the_mean_size": null, "mean_absolute_difference_in_changes_between_members_as_percent_of_their_mean_size": null}, "PBEsol against r²SCAN": {"on_each_member's_sign": {"agree": 0, "disagree": 0, "too_close_to_tell": 2}, "on_each_pair's_order": {"agree": 0, "disagree": 0, "too_close_to_tell": 1}, "mean_difference": 0.0, "mean_absolute_difference_as_percent_of_the_mean_size": null, "mean_absolute_difference_in_changes_between_members_as_percent_of_their_mean_size": null}}}]}